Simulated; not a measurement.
{"property": "how strain changes a point defect's energies", "host": "monoclinic ZrO2", "formula": "ZrO2", "defect": "Ge on a site of Zr paired with an interstitial O", "symbol": "Ge_Zr–O_i", "method": "Plane-wave PAW DFT, in a supercell of 144 sites with one k-point away from Γ, Gaussian smearing of 0.01 eV and no symmetry, at 0 K and without vibrations, dispersion or spin–orbit coupling. Each charge starts from its own lowest site, structure and spin, which a search of many sites, rebonded shapes and random moves had found in r²SCAN and HSE06, without strain and with an older build. HSE06 relaxed the atoms to 0.005 eV/Å without strain, and to 0.01 at each strain of the series. DD-r²SCAN and r²SCAN each moved the atoms again, without strain. Each method has its own lattice and elastic constants, and its cutoff's middle is 510 eV in HSE06, 570 eV in DD-r²SCAN and 570 eV in r²SCAN. DD-r²SCAN is a dielectric-dependent global hybrid on r²SCAN, whose 20.6% of exact exchange is the inverse of r²SCAN's optical permittivity. Each relaxed cell was searched for lower electronic states, with an open shell's net spin held. A strained one starts from the unstrained structure and magnetic order, so another form may come lower under strain. Dipoles come from the stress less the perfect supercell's, averaged over the defect's own symmetry. Charged formation energies have Kumagai and Oba's correction, with r²SCAN's static permittivity and its slope in the strain. Their dipoles take the band edge's own slope, in place of the program's estimated offset.", "known_error": "Against measurements, and as a share of their mean size, HSE06 missed the volumes of 12 dopants in Si, Ge, GaAs and diamond by 20% on average, the pressure shifts of 16 levels in Si, Ge, GaAs and InP by 19%, and the traceless dipoles of 6 defects in Si and diamond by 26%, with every clear sign right. Most of those levels' shifts are largely the band's own. No other host was checked, and so no oxide or nitride.", "definitions": "Strain and stress are positive in tension. The conventional cell's a lies along x and its b in the plane of x and y, and tensors are listed as xx, yy, zz, yz, xz and xy. The elastic dipole is minus the formation energy's slope in the strain, with the atoms' chemical potentials fixed. The relaxation volume is that energy's slope in the pressure, where 1 Å³ is 6.24 meV/GPa. It's the crystal's change of volume at a fixed number of sites. An atom's listed neighbours are only its nearest, and may leave out bonds that are over about a tenth longer. A charged defect's values depend on where its electrons go, and have the Fermi level tied to the valence band's top unless they name the conduction band. Where a strain splits either edge, dipoles and slopes take its mean, while the series takes the highest valence state and the lowest conduction one. Under biaxial strain the crystal is a film on the named plane with a free face, and under uniaxial stress a bar along the named direction with free sides, both by linear elasticity. The values hold only for the printed form and its copies under the host's symmetry. Any form on an unlike site or along an unlike bond wasn't strained, though it can lie close in energy and have slopes of the other sign.", "notes": ["By the search it can also take the charge -4 and +2, at which it wasn't strained.", "All the methods share a supercell and k-point that needn't have the host's symmetry. Where an unpaired electron has nearly equal orbitals to choose from, that can pick one or turn the dipole."], "host_crystal": {"space_group": "P2_1/c", "a_b_c_Å": {"HSE06": [5.15, 5.197, 5.323], "DD-r²SCAN": [5.135, 5.199, 5.305], "r²SCAN": [5.153, 5.225, 5.33]}, "β_in_HSE06_degrees": 99.6, "volume_per_atom_Å3": {"HSE06": 11.71, "DD-r²SCAN": 11.65, "r²SCAN": 11.8}, "bulk_modulus_GPa": {"HSE06": 203, "DD-r²SCAN": 185, "r²SCAN": 176}, "elastic_constants_in_HSE06_GPa": {"C11": 344, "C12": 177, "C13": 107, "C15": 45, "C22": 393, "C23": 170, "C25": -6, "C33": 293, "C35": 1, "C44": 87, "C46": -10, "C55": 92, "C66": 130}, "band_gap_eV": {"HSE06": 5.3, "DD-r²SCAN": 6.02, "r²SCAN": 4.15}, "gap_under_pressure_meV_per_GPa": {"HSE06": -3.6, "DD-r²SCAN": 1.9, "r²SCAN": 0.8}, "dipole_to_add_per_unit_charge_for_the_conduction_band_in_HSE06_eV": [0.1, 3.7, -3.5, 0.0, -2.1, 0.0]}, "states": [{"charge": 1, "net_spin_μB": 1, "structure_in_HSE06": {"point_group_within_0.04_Å": "1", "in_words": "One Ge has 6 O at 1.83 to 1.97 Å, and lies 0.58 Å from a site of Zr, which in the perfect crystal has 7 neighbours at a mean 2.15 Å. One O has 1 O at 1.30 Å and 1 Zr at 2.21 Å, and lies 0.88 Å from a site of O, which in the perfect crystal has 3 neighbours at a mean 2.08 Å. One O has 1 O at 1.30 Å and 1 Ge at 1.97 Å, and lies 0.68 Å from a site of O, which in the perfect crystal has 3 neighbours at a mean 2.08 Å. The host's other largest moves are O by 0.33 Å and O by 0.31 Å. The largest moments, in μB, are 0.44 on O and 0.43 on O.", "nearest_atoms_Å": ["Ge -0.70 -1.25 0.49", "O 0.39 1.16 0.05", "O 0.34 0.03 -0.59", "O -1.73 -2.46 1.40", "O 0.96 -2.08 0.52", "O -1.33 -2.11 -1.08", "O 0.04 -0.39 2.04", "O -2.07 0.08 0.92", "Zr 2.45 1.88 -0.29", "O -1.81 0.44 -1.79"]}, "Bader_charges_and_volumes_in_HSE06": "Ge +2.57 e and 6.1 Å³; O -0.39 e and 9.8 Å³; O -0.42 e and 10.0 Å³; the perfect host's O -1.36 e and 12.7 Å³; the perfect host's Zr +2.73 e and 9.8 Å³", "elastic_dipole_eV": {"HSE06": [-1.1, 4.8, 7.8, -6.7, 3.4, 2.2], "DD-r²SCAN": [-2.7, 3.8, 5.1, -6.5, 4.0, 1.9], "r²SCAN": [-2.3, 4.0, 4.1, -5.6, 3.8, 1.6]}, "relaxation_volume_Å3": {"HSE06": 2.5, "DD-r²SCAN": 0.5, "r²SCAN": 0.3}, "relaxation_volume_with_the_Fermi_level_at_the_conduction_band_Å3": {"HSE06": 1.9, "DD-r²SCAN": 0.8, "r²SCAN": 0.4}, "slopes_of_the_formation_energy": {"meV_per_%_of_biaxial_strain": {"(0 0 1)": {"HSE06": 51, "DD-r²SCAN": 54, "r²SCAN": 38}}, "meV_per_%_of_strain_under_uniaxial_stress": {"[1 0 0]": {"HSE06": 58, "DD-r²SCAN": 67, "r²SCAN": 63}}}}, {"charge": 0, "net_spin_μB": 0, "structure_in_HSE06": {"point_group_within_0.1_Å": "1", "in_words": "One Ge has 5 O at 1.80 to 1.91 Å, and lies 0.42 Å from a site of Zr, which in the perfect crystal has 7 neighbours at a mean 2.15 Å. One O has 1 O at 1.40 Å and 2 Zr at 2.10 to 2.13 Å, and lies 0.70 Å from a site of O, which in the perfect crystal has 4 neighbours at a mean 2.21 Å. One O has 1 O at 1.40 Å, 1 Ge at 1.90 Å and 1 Zr at 2.27 Å, and lies 0.85 Å from a site of O, which in the perfect crystal has 4 neighbours at a mean 2.21 Å. The host's other largest moves are O by 0.50 Å.", "nearest_atoms_Å": ["Ge 0.51 1.03 0.94", "O -0.15 -1.21 -0.42", "O -0.39 0.17 -0.51", "O 1.33 2.31 -0.02", "O 1.07 1.55 2.59", "O 1.86 -0.22 1.01", "O -1.09 1.90 1.52", "Zr -2.02 -1.75 0.34", "Zr 0.73 -2.30 -2.04", "Zr -1.59 0.54 -2.40", "O -1.09 2.23 -1.27"]}, "Bader_charges_and_volumes_in_HSE06": "Ge +2.56 e and 6.5 Å³; O -0.70 e and 9.3 Å³; O -0.71 e and 10.2 Å³", "elastic_dipole_eV": {"HSE06": [4.3, 10.4, 13.9, 1.1, 1.6, -5.5], "DD-r²SCAN": [4.5, 9.2, 15.0, 1.6, 1.6, -6.3], "r²SCAN": [4.8, 9.5, 14.6, 1.8, 1.5, -6.3]}, "relaxation_volume_Å3": {"HSE06": 7.4, "DD-r²SCAN": 8.7, "r²SCAN": 9.0}, "slopes_of_the_formation_energy": {"meV_per_%_of_biaxial_strain": {"(0 0 1)": {"HSE06": -9, "DD-r²SCAN": 21, "r²SCAN": 10}}, "meV_per_%_of_strain_under_uniaxial_stress": {"[1 0 0]": {"HSE06": 25, "DD-r²SCAN": 8, "r²SCAN": 8}}}}, {"charge": -2, "net_spin_μB": 0, "structure_in_HSE06": {"point_group_within_0.1_Å": "1", "in_words": "One Ge has 4 O at 1.78 to 1.82 Å, and lies 0.21 Å from a site of Zr, which in the perfect crystal has 7 neighbours at a mean 2.15 Å. One O lies between the sites, with 3 Zr at 2.07 to 2.22 Å and 3 O at 2.42 to 2.45 Å. One O lies between the sites, with 2 Zr at 2.02 to 2.08 Å, 1 Zr at 2.27 Å and 2 O at 2.40 to 2.45 Å. A site of O, which in the perfect crystal has 3 neighbours at a mean 2.08 Å, is empty, with 2 Zr at 1.72 to 1.85 Å and 1 Ge at 2.30 Å from its middle. The host's other largest moves are O by 0.51 Å, O by 0.45 Å, O by 0.41 Å and Zr by 0.37 Å.", "nearest_atoms_Å": ["Ge -0.55 -0.59 -1.75", "O 0.76 0.99 -0.18", "O -0.29 -0.43 1.52", "Zr 1.53 -0.81 0.71", "O 0.47 0.63 -2.57", "O 0.83 -1.56 -1.15", "O -1.30 -1.81 -2.87", "O -1.82 0.31 -0.81", "Zr -0.82 1.52 1.04", "Zr -1.36 -0.50 3.52", "Zr 2.02 1.85 -1.79", "O 3.10 0.52 -0.56", "O -0.43 1.27 3.19"]}, "Bader_charges_and_volumes_in_HSE06": "Ge +2.53 e and 6.9 Å³; O -1.33 e and 11.3 Å³; O -1.31 e and 11.4 Å³", "elastic_dipole_eV": {"HSE06": [0.0, -2.5, 2.3, 0.7, 10.4, -0.2], "DD-r²SCAN": [1.3, -5.6, 6.6, 1.0, 10.6, -0.4], "r²SCAN": [2.0, -4.8, 6.8, 1.0, 10.1, -0.3]}, "relaxation_volume_Å3": {"HSE06": -1.0, "DD-r²SCAN": 1.0, "r²SCAN": 1.5}, "relaxation_volume_with_the_Fermi_level_at_the_conduction_band_Å3": {"HSE06": 0.2, "DD-r²SCAN": 0.4, "r²SCAN": 1.3}, "slopes_of_the_formation_energy": {"meV_per_%_of_biaxial_strain": {"(0 0 1)": {"HSE06": 90, "DD-r²SCAN": 146, "r²SCAN": 134}}, "meV_per_%_of_strain_under_uniaxial_stress": {"[1 0 0]": {"HSE06": 46, "DD-r²SCAN": 23, "r²SCAN": 20}}}}], "levels": [{"transition": "(+1/0)", "above_the_valence_band_eV": {"HSE06": 1.21, "DD-r²SCAN": 1.6, "r²SCAN": 0.6}, "growth_of_its_distance_from_the_valence_band_meV_per_GPa": {"HSE06": 30, "DD-r²SCAN": 51, "r²SCAN": 55}, "growth_of_its_distance_from_the_conduction_band_meV_per_GPa": {"HSE06": -34, "DD-r²SCAN": -49, "r²SCAN": -54}}, {"transition": "(0/-2)", "above_the_valence_band_eV": {"HSE06": 2.51, "DD-r²SCAN": 2.76, "r²SCAN": 1.62}, "growth_of_its_distance_from_the_valence_band_meV_per_GPa": {"HSE06": -26, "DD-r²SCAN": -24, "r²SCAN": -23}, "growth_of_its_distance_from_the_conduction_band_meV_per_GPa": {"HSE06": 22, "DD-r²SCAN": 26, "r²SCAN": 24}}], "agreement_of_the_methods": "Each of the defect's volumes and slopes has 3 methods. Of the 15 that aren't close to zero, they differ on the sign of 2 (the biaxial slope for the charge 0 on (0 0 1) and the volume of the charge -2), and their range is a median 44% of the largest size. They differ on the order of the charges' volumes.", "series_in_HSE06": {"hydrostatic_pressure": {"volume_change_%": [-1.5, 0.0, 1.5], "pressure_GPa": [2.91, 0.0, -3.05], "band_gap_eV": [5.294, 5.296, 5.311], "charge_+1": {"change_in_formation_energy_meV": [31, 0, -74], "the_same_at_the_conduction_band_meV": [29, 0, -60], "mean_distance_from_Ge_to_its_6_nearest_O_Å": [1.903, 1.905, 1.907], "mean_distance_from_O_to_its_1_nearest_O_Å": [1.302, 1.302, 1.302]}, "charge_0": {"change_in_formation_energy_meV": [144, 0, -138], "mean_distance_from_Ge_to_its_5_nearest_O_Å": [1.861, 1.857, 1.859], "mean_distance_from_O_to_its_1_nearest_O_Å": [1.396, 1.398, 1.401]}, "charge_-2": {"change_in_formation_energy_meV": [3, 0, 23], "mean_distance_from_Ge_to_its_4_nearest_O_Å": [1.802, 1.802, 1.802], "mean_distance_from_O_to_its_3_nearest_Zr_Å": [2.141, 2.146, 2.151], "mean_distance_from_O_to_its_2_nearest_Zr_Å": [2.053, 2.053, 2.053]}, "(+1/0)_above_the_valence_band_eV": [1.319, 1.205, 1.142], "(0/-2)_above_the_valence_band_eV": [2.444, 2.515, 2.595]}, "biaxial_strain_on_(0 0 1)": {"strain_%": [-2.0, -1.0, 0.0, 1.0, 2.0], "stress_GPa": [-8.19, -4.09, 0.0, 3.97, 7.74], "volume_change_per_unit_strain": 1.05, "band_gap_eV": [5.553, 5.396, 5.296, 5.226, 5.17], "rise_of_the_valence_top_beyond_its_mean_slope_meV": [-42, -12, 0, -10, -36], "charge_+1": {"change_in_formation_energy_meV": [-203, -81, 0, 29, 23], "the_same_at_the_conduction_band_meV": [54, 19, 0, -41, -104], "mean_distance_from_Ge_to_its_6_nearest_O_Å": [1.889, 1.896, 1.905, 1.913, 1.92], "mean_distance_from_O_to_its_1_nearest_O_Å": [1.301, 1.302, 1.302, 1.301, 1.302]}, "charge_0": {"change_in_formation_energy_meV": [-79, -18, 0, -34, -112], "mean_distance_from_Ge_to_its_5_nearest_O_Å": [1.852, 1.854, 1.857, 1.86, 1.863], "mean_distance_from_O_to_its_1_nearest_O_Å": [1.398, 1.397, 1.398, 1.4, 1.403]}, "charge_-2": {"change_in_formation_energy_meV": [-145, -84, 0, 88, 157], "mean_distance_from_Ge_to_its_4_nearest_O_Å": [1.795, 1.799, 1.802, 1.804, 1.805], "mean_distance_from_O_to_its_3_nearest_Zr_Å": [2.149, 2.148, 2.146, 2.145, 2.143], "mean_distance_from_O_to_its_2_nearest_Zr_Å": [2.041, 2.047, 2.053, 2.06, 2.067]}, "(+1/0)_above_the_valence_band_eV": [1.329, 1.269, 1.205, 1.143, 1.071], "(0/-2)_above_the_valence_band_eV": [2.482, 2.482, 2.515, 2.576, 2.65]}, "uniaxial_stress_along_[1 0 0]": {"strain_%": [-1.0, 0.0, 1.0], "stress_GPa": [-2.3, 0.0, 2.43], "volume_change_per_unit_strain": 0.47, "band_gap_eV": [5.296, 5.296, 5.285], "charge_+1": {"change_in_formation_energy_meV": [-59, 0, 53], "the_same_at_the_conduction_band_meV": [-59, 0, 42], "mean_distance_from_Ge_to_its_6_nearest_O_Å": [1.905, 1.905, 1.904], "mean_distance_from_O_to_its_1_nearest_O_Å": [1.301, 1.302, 1.303]}, "charge_0": {"change_in_formation_energy_meV": [-22, 0, 28], "mean_distance_from_Ge_to_its_5_nearest_O_Å": [1.858, 1.857, 1.857], "mean_distance_from_O_to_its_1_nearest_O_Å": [1.398, 1.398, 1.398]}, "charge_-2": {"change_in_formation_energy_meV": [-40, 0, 50], "mean_distance_from_Ge_to_its_4_nearest_O_Å": [1.802, 1.802, 1.802], "mean_distance_from_O_to_its_3_nearest_Zr_Å": [2.146, 2.146, 2.146], "mean_distance_from_O_to_its_2_nearest_Zr_Å": [2.052, 2.053, 2.055]}, "(+1/0)_above_the_valence_band_eV": [1.243, 1.205, 1.181], "(0/-2)_above_the_valence_band_eV": [2.506, 2.515, 2.526]}}, "run_times": ["HSE06 relaxation and search for lower states of the perfect supercell, in the DFT code (144 atoms): 37 s on one H200.", "HSE06 relaxation and search for lower states, in the DFT code, 3 runs (145 atoms): 39 to 50 s each on one H100.", "HSE06 relaxations and searches for lower states under strain of the perfect supercell, in the DFT code, 2 runs (144 atoms): 54 to 107 s each on one H100.", "HSE06 relaxations and searches for lower states under strain of the perfect supercell, in the DFT code (144 atoms): 51 s on one H200.", "HSE06 relaxations and searches for lower states under strain, in the DFT code, 3 runs (145 atoms): 227 to 249 s each on one H100.", "DD-r²SCAN relaxation and search for lower states of the perfect supercell, in the DFT code (144 atoms): 49 s on one H200.", "DD-r²SCAN relaxation and search for lower states, in the DFT code, 3 runs (145 atoms): 44 to 55 s each on one H100.", "r²SCAN relaxation and search for lower states of the perfect supercell, in the DFT code (144 atoms): 147 s on 8 vCPUs (AMD EPYC).", "r²SCAN relaxation and search for lower states, in the DFT code, 3 runs (145 atoms): 346 to 705 s each on 8 vCPUs (AMD EPYC, Intel Xeon)."]}